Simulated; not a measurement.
{"material": "P4/mmm BaNb₄O₆(001) on I4mm Pb₂ZrTiO₆(110) [perovskite (100)]", "family": "metals on semiconductors and insulators", "design": {"substrate": "Pb2ZrTiO6", "film": "BaNb4O6", "fit": 1}, "method": "One abrupt interface between two stoichiometric slabs in vacuum, at 0 K, with the film strained to the substrate. Indices are on the axes of each space group's standard setting. Each crystal was relaxed beforehand in r²SCAN+rVV10 in VASP. The learned potential PET-MAD ranked its faces and endings, and with D3 chose the arrangement, and but for magnetic metals and some other magnets set the film's thinning and inner displacements and each slab's far face, which DFT holds as they are. r²SCAN+rVV10 in our DFT code (PAW, 480 eV, dipole correction) relaxed up to 6 Å on each side of the interface, and the same atoms of each slab alone, for up to three pairs of endings. The values are those of the pair with the highest work of separation less the cost of its two cuts, which is the potential's less what the bare slabs gain in DFT. Band edges are those of the unstrained bulk crystals in HSE06, plus any spin–orbit shift, lined up by the atoms' potentials in each slab's middle, and followed to the interface along any field there. The spin–orbit shifts of Pb₂ZrTiO₆ are HSE06's own, on that build. They're how far the whole zone's edges move, against the mean potential, when the coupling is turned on.", "check_against_measurements": {"summary": "The barriers were compared with published measurements on 249 pairs, whatever face was measured and with a pair's two barriers related by its measured gap, and were 0.45 eV off for electrons and 0.53 for holes (root mean square), with the largest misses on wide gaps. Their differences between two substrates under one metal beat predicting none, though for electrons only narrowly without the gaps of over 5 eV, but those between two metals on one substrate didn't: they were 0.44 eV off against 0.38, though 70% of those measured at 0.2 eV or more had the right sign. The works were compared with those of 62 pairs, mostly from liquid drops on ceramics or glass and then raised by 28% (the median by which the solid metals' calculated surface energies exceed their liquids' measured surface tensions), and were 0.76 J/m² too high on average, most of all on nitrides, SiC and diamond, and their differences were worse than predicting none (1.04 against 0.54 J/m²). The dipole is unchecked. Where two metals' barriers were calculated to differ by 0.65 eV or more, the measured difference was typically a third of that, so a ranking of metals is the calculation's, and may not hold in real contacts. The 25 electron barriers that were calculated at 0.6 eV or less, with 1.5 eV or more for holes, were 0.5 eV too low on average. About a fifth of the library was added after this comparison: most of its magnets, ordered alloys and semimetals, every crystal of over 24 atoms, and those with Pr, Nd or a noble gas. Eleven electron barriers with those metals, seven of them Cr's, were then 0.77 eV off, or 0.43 without Cr on BN, which was 2.2 eV too low. Three more were stopped unfinished.", "properties": {"electron barrier": {"bar": "missed, with an error in a change of substrate of 0.63 eV, against a bar of 0.40 and 1.31 for predicting no change", "least_change_taken_as_resolved": "0.65 eV"}, "hole barrier": {"bar": "missed, with an error in a change of substrate of 0.80 eV, against a bar of 0.40 and 1.71 for predicting no change", "least_change_taken_as_resolved": "0.8 eV"}}, "failed": {"a barrier's change between two metals on one substrate": "an error of 0.44 eV, against a bar of 0.40 and 0.38 for predicting no change", "work of separation": "an error in a change of 1.04 J/m², against a bar of 0.45 and 0.54 for predicting no change"}}, "known_limit": "Against measurements of liquid metals on crystals with a gap, this method's works of separation did worse than predicting no change. They are those of ideal, clean faces, and can be many times the measured ones, above all on diamond, SiC and nitrides. Our DFT code often warns that a k-mesh, which is shifted off Γ, lacks the crystal's symmetry. For 107 bulk crystals with that warning, the HSE06 gaps were within 0.1 eV of VASP's. Its effect on the slabs is untested.", "warnings": ["Pb₂ZrTiO₆ is a small ordered cell, which stands for a crystal whose mixed atoms are usually disordered. Its gap and band edges may differ from a random one's by a few tenths of an eV.", "Nothing tests how far the two crystals would react in time, or whether this interface could be grown. Other faces, endings or oxygen contents can give very different values."], "caution": "Some of these results are doubtful; see the notes after them.", "substrate": {"formula": "Pb2ZrTiO6", "space_group": "I4mm", "lattice_lengths_A": [5.683, 5.683, 8.287], "face": "(110)", "cells_in_the_ending": 1, "outer_planes_before_relaxing": "ZrTiO₄, Pb₂O₂ at 2.0 Å", "on_the_relaxed_bare_face": "each element's outermost atom lies at a depth of 0.0 Å for O, 0.1 Å for Zr, 0.2 Å for Ti and 1.7 Å for Pb", "hse06_gap_eV": 3.11, "r2scan_rvv10_gap_without_spin_orbit_coupling_eV": 2.58, "spin_orbit_coupling_included": true, "bare_ionisation_energy_eV": 5.81, "bare_electron_affinity_eV": 2.7}, "film": {"formula": "BaNb4O6", "space_group": "P4/mmm", "lattice_lengths_A": [4.181, 4.181, 8.195], "face": "(001)", "cells_in_the_ending": 1, "outer_planes_before_relaxing": "BaO, NbO₂ at 2.0 Å", "on_the_relaxed_bare_face": "each element's outermost atom lies at a depth of 0.0 Å for O, 0.1 Å for Ba and 2.1 Å for Nb", "note": "The lattice lengths are the unstrained crystal's, and the bare levels the strained film's.", "bare_work_function_eV": 0.93}, "fit": "2 cells of BaNb₄O₆(001) on 1 of Pb₂ZrTiO₆(110), with [1-10] along [1-11], in 33.3 Å² and 94 atoms; the film is strained by −0.9% and −3.9% in the plane and +1.8% along its normal", "values": {"electron_barrier_eV": 0.47, "hole_barrier_eV": 2.64, "work_of_separation_J_per_m2": 2.85, "shortest_distance_across_A": 1.95, "interface_dipole_eV": -2.24}, "standard_errors": {}, "definitions": {"electron_barrier_eV": "The substrate's conduction edge less the Fermi level.", "hole_barrier_eV": "The Fermi level less the substrate's valence edge.", "work_of_separation_J_per_m2": "The energy to part the interface into two relaxed slabs, with the film still strained.", "shortest_distance_across_A": "The shortest distance between an atom of the substrate and one of the film.", "interface_dipole_eV": "How far joining raises the film's levels against the substrate's, from where a common vacuum level puts them."}, "search": ["the learned potential PET-MAD, with D3's dispersion, relaxed 32 placings of 4 pairs of endings, and has a work of separation of 2.83 J/m² for this one", "Pb₂ZrTiO₆ ends, before relaxing and in one cell of its face, in ZrTiO₄, Pb₂O₂ at 2.0 Å", "BaNb₄O₆ ends, before relaxing and in one cell of its face, in BaO, NbO₂ at 2.0 Å", "Pb₂ZrTiO₆'s indices are on its ordered cell's axes, and its (110) is the (100) face of its parent perovskite"], "other_endings": ["in the same DFT with BaNb₄O₆ ending in NbO₂, Nb₂O at 2.1 Å, which ranks 0.77 J/m² behind: electron barrier 0.53 eV, hole barrier 2.58 eV, dipole −0.33 eV and work of separation 2.07 J/m², with a bare work function of 2.91 eV for BaNb₄O₆ and Nb–O nearest across (its joined cell's furthest atom, of O, moved 0.20 Å)", "in the same DFT with Pb₂ZrTiO₆ ending in Pb₂O₂, ZrTiO₄ at 2.1 Å and BaNb₄O₆ ending in NbO₂, Nb₂O at 2.1 Å, which ranks 1.09 J/m² behind: electron barrier 0.12 eV, hole barrier 3.00 eV, dipole +0.30 eV and work of separation 1.75 J/m², with a bare ionisation energy of 5.60 eV for Pb₂ZrTiO₆, a bare work function of 2.91 eV for BaNb₄O₆ and Nb–O nearest across (its joined cell's furthest atom, of Pb, moved 0.20 Å; less sure, for charge in r²SCAN's own bands)"], "bonding": "shortest distance across 1.95 Å (O–Ti, the film's atom first); contacts within 1.17 times their covalent radii and 0.7 Å of both atoms' shortest: O–Ti 3.0 per nm² at 1.95 Å, O–Zr 3.0 per nm² at 2.09 Å, Ba–O 24.0 per nm² at 2.79–2.99 Å", "structure": {"cell_A": [[5.772, 0.0, 0.0], [-0.177, 5.769, 0.0], [0.0, 0.0, 48.0]], "symbols": "O Pb Pb O Zr Ti O O O O O Pb Pb O Zr Ti O O O O O Pb Pb O Zr Ti O O O O O Pb Pb O Zr Ti O O O O O Pb Pb O Zr Ti O O O O O O Nb Nb Nb O Nb O O Ba O O O Nb Nb Nb O Nb O O Ba O O O Nb Nb Nb O Nb O O Ba O O O Nb Nb Nb O Nb O O Ba O", "substrate_atoms": 50, "positions_from_the_learned_potential_A": [[4.8, 1.56, 6.61], [4.09, 3.87, 6.71], [1.29, 1.43, 6.64], [1.72, 3.7, 6.74], [4.5, 1.13, 8.61], [1.47, 4.09, 8.57], [3.43, 2.86, 8.66], [-0.03, 5.16, 8.51], [2.82, 5.53, 8.53], [0.63, 2.26, 8.71], [1.74, 3.92, 10.57], [1.43, 1.33, 10.72], [4.18, 4.1, 10.67], [4.72, 1.11, 10.7], [1.51, 4.14, 12.65], [4.49, 1.24, 12.65], [0.11, 5.5, 12.65], [3.18, 2.52, 12.65], [0.28, 2.45, 12.65], [3.16, 5.42, 12.65], [4.69, 1.05, 14.6], [4.25, 4.28, 14.66], [1.45, 1.39, 14.66], [1.72, 3.93, 14.72], [4.48, 1.25, 16.67], [1.52, 4.12, 16.67], [3.08, 2.61, 16.67], [0.2, 5.4, 16.67], [3.07, 5.33, 16.67], [0.36, 2.53, 16.67], [1.72, 3.93, 18.62], [1.45, 1.39, 18.68], [4.25, 4.28, 18.68], [4.69, 1.05, 18.74], [1.51, 4.14, 20.69], [4.49, 1.25, 20.67], [0.07, 5.45, 20.7], [3.2, 2.53, 20.7], [0.3, 2.42, 20.7], [3.13, 5.44, 20.71], [4.69, 1.04, 22.63], [4.25, 4.31, 22.63], [1.47, 1.45, 22.69], [1.73, 3.9, 22.76], [4.52, 1.21, 24.68], [1.54, 4.11, 24.74], [3.09, 2.59, 24.79], [0.2, 5.4, 24.75], [3.03, 5.37, 24.72], [0.32, 2.57, 24.72], [3.0, 5.48, 41.39], [0.12, 5.48, 41.36], [1.61, 4.04, 41.25], [3.01, 5.48, 39.29], [0.12, 5.47, 39.3], [1.7, 1.15, 39.16], [1.61, 4.03, 37.18], [3.01, 5.48, 37.12], [0.12, 5.48, 37.12], [1.7, 1.15, 35.1], [1.61, 4.03, 35.1], [3.0, 5.48, 33.06], [0.12, 5.48, 33.05], [1.61, 4.03, 32.98], [3.0, 5.48, 30.92], [0.12, 5.47, 30.92], [1.69, 1.15, 30.94], [1.6, 4.04, 28.84], [3.0, 5.48, 28.79], [0.12, 5.48, 28.81], [1.68, 1.18, 26.7], [1.6, 4.04, 26.72], [0.21, 2.6, 41.39], [3.1, 2.6, 41.36], [4.58, 1.15, 41.25], [0.21, 2.59, 39.29], [3.1, 2.59, 39.3], [4.49, 4.03, 39.16], [4.58, 1.15, 37.18], [0.21, 2.59, 37.12], [3.09, 2.59, 37.12], [4.49, 4.03, 35.1], [4.58, 1.15, 35.1], [0.2, 2.59, 33.06], [3.09, 2.59, 33.05], [4.58, 1.15, 32.98], [0.21, 2.6, 30.92], [3.09, 2.59, 30.92], [4.49, 4.03, 30.94], [4.58, 1.15, 28.87], [0.21, 2.59, 28.79], [3.09, 2.59, 28.8], [4.47, 4.05, 26.69], [4.61, 1.12, 26.78]], "relaxed_positions_A": [[4.8, 1.56, 6.61], [4.09, 3.87, 6.71], [1.29, 1.43, 6.64], [1.72, 3.7, 6.74], [4.5, 1.13, 8.61], [1.47, 4.09, 8.57], [3.43, 2.86, 8.66], [-0.03, 5.16, 8.51], [2.82, 5.53, 8.53], [0.63, 2.26, 8.71], [1.74, 3.92, 10.57], [1.43, 1.33, 10.72], [4.18, 4.1, 10.67], [4.72, 1.11, 10.7], [1.51, 4.14, 12.65], [4.49, 1.24, 12.65], [0.11, 5.5, 12.65], [3.18, 2.52, 12.65], [0.28, 2.45, 12.65], [3.16, 5.42, 12.65], [4.69, 1.05, 14.6], [4.25, 4.28, 14.66], [1.45, 1.39, 14.66], [1.72, 3.93, 14.72], [4.48, 1.25, 16.67], [1.52, 4.12, 16.67], [3.08, 2.61, 16.67], [0.2, 5.4, 16.67], [3.07, 5.33, 16.67], [0.36, 2.53, 16.67], [1.72, 3.93, 18.62], [1.45, 1.39, 18.68], [4.25, 4.28, 18.68], [4.69, 1.05, 18.74], [1.5, 4.14, 20.69], [4.5, 1.24, 20.69], [0.08, 5.47, 20.69], [3.2, 2.53, 20.69], [0.3, 2.43, 20.68], [3.14, 5.43, 20.69], [4.69, 1.05, 22.62], [4.22, 4.27, 22.67], [1.47, 1.44, 22.69], [1.74, 3.9, 22.76], [4.53, 1.2, 24.69], [1.55, 4.1, 24.77], [3.09, 2.59, 24.78], [0.2, 5.4, 24.74], [3.04, 5.36, 24.7], [0.33, 2.57, 24.7], [3.01, 5.48, 41.38], [0.12, 5.48, 41.35], [1.61, 4.04, 41.25], [3.01, 5.48, 39.28], [0.12, 5.47, 39.29], [1.7, 1.15, 39.15], [1.61, 4.03, 37.17], [3.01, 5.48, 37.12], [0.12, 5.48, 37.12], [1.7, 1.15, 35.09], [1.61, 4.03, 35.09], [3.0, 5.48, 33.05], [0.12, 5.48, 33.05], [1.61, 4.03, 32.98], [3.0, 5.48, 30.92], [0.12, 5.48, 30.92], [1.7, 1.15, 30.93], [1.61, 4.04, 28.86], [3.01, 5.48, 28.79], [0.12, 5.48, 28.8], [1.68, 1.17, 26.72], [1.61, 4.04, 26.72], [0.21, 2.6, 41.38], [3.1, 2.6, 41.35], [4.58, 1.16, 41.25], [0.21, 2.59, 39.28], [3.1, 2.59, 39.29], [4.49, 4.03, 39.15], [4.58, 1.15, 37.17], [0.21, 2.59, 37.12], [3.09, 2.59, 37.12], [4.49, 4.04, 35.09], [4.58, 1.15, 35.09], [0.21, 2.6, 33.05], [3.1, 2.59, 33.05], [4.58, 1.15, 32.98], [0.21, 2.59, 30.92], [3.09, 2.59, 30.92], [4.49, 4.04, 30.93], [4.58, 1.15, 28.88], [0.21, 2.59, 28.79], [3.09, 2.59, 28.79], [4.47, 4.05, 26.72], [4.6, 1.13, 26.78]], "largest_force_eV_per_A": 0.032}, "notes_on_the_results": {"warnings": ["The comparison with measurements had no search of the whole zone, and took every spin–orbit shift from r²SCAN, so it doesn't test how the edges of Pb₂ZrTiO₆ are found here."]}, "run_times": ["structure search with the learned potential PET-MAD and D3 (94 atoms): 201 s on 16 vCPUs (Intel Xeon).", "r²SCAN+rVV10 potentials and edges of a bulk crystal in our DFT code (10 atoms): 7 s on 16 vCPUs (AMD EPYC).", "HSE06 band edges of a bulk crystal in our DFT code (10 atoms): 39 s on 16 vCPUs (Intel Xeon).", "r²SCAN+rVV10 relaxation of a slab in our DFT code, 7 runs (44 to 94 atoms): 42 to 494 s each on 16 vCPUs (AMD EPYC, Intel Xeon).", "r²SCAN+rVV10 single point of a slab in our DFT code, 6 runs (44 to 94 atoms): 37 to 474 s each on 16 vCPUs (AMD EPYC, Intel Xeon).", "r²SCAN+rVV10 single point of a slab in our DFT code (94 atoms): 2,349 s on 16 vCPUs (Intel Xeon).", "HSE06 band edges of Pb₂ZrTiO₆, at listed points and over the zone, in our DFT code (10 atoms): 21 s on 16 vCPUs (AMD EPYC).", "HSE06 band edges of Pb₂ZrTiO₆ over the zone, without and with spin–orbit coupling, each started from r²SCAN, in our DFT code (10 atoms): 351 s on 16 vCPUs (Intel Xeon)."]}